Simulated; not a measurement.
{"material": "Pnma Ca₂Si(100) on C2/m CuNbO₃(110)", "family": "junctions of semiconductors and insulators", "design": {"substrate": "CuNbO3", "film": "Ca2Si", "fit": 1}, "method": "One abrupt interface between two stoichiometric slabs in vacuum, at 0 K, with the film strained to the substrate. Indices are on the axes of each space group's standard setting. Each crystal was relaxed beforehand in r²SCAN+rVV10 in VASP. The learned potential PET-MAD ranked its faces and endings, and with D3 chose the arrangement, and but for magnetic metals and some other magnets set the film's thinning and inner displacements and each slab's far face, which DFT holds as they are. r²SCAN+rVV10 in our DFT code (PAW, 480 eV, dipole correction) relaxed up to 6 Å on each side of the interface, and the same atoms of each slab alone, for up to three pairs of endings. The values are those of the pair with the highest work of separation less the cost of its two cuts, which is the potential's less what the bare slabs gain in DFT. Band edges are those of the unstrained bulk crystals in HSE06, plus any spin–orbit shift from r²SCAN in VASP, lined up by the atoms' potentials in each slab's middle, and followed to the interface along any field there.", "check_against_measurements": {"summary": "The valence offsets were compared with published measurements on 103 pairs, whatever face was measured, and the conduction offsets on 40, many of them derived from measured gaps. They were 0.91 and 0.93 eV off (root mean square). Half of the valence offsets were within 0.38 eV, but 19 missed by over 1 eV, and the worst by 3.9 eV. Sorted afterwards, those with a face that is said to be made neutral by a partly filled plane, or with a warning of a field, did no better than predicting no change, and those with a gap of over 6 eV were about 1.2 eV off. The work and the dipole are unchecked. About a fifth of the library was added after this comparison: most of its magnets, ordered alloys and semimetals, every crystal of over 24 atoms, and those with Pr, Nd or a noble gas.", "properties": {"valence offset": {"bar": "missed, with a mean error in a change of 0.92 eV, against a bar of 0.35 and 1.76 for predicting no change", "least_change_taken_as_resolved": "0.95 eV"}, "conduction offset": {"bar": "missed, with a mean error in a change of 0.70 eV, against a bar of 0.35 and 1.42 for predicting no change", "least_change_taken_as_resolved": "0.95 eV"}}}, "warnings": ["Nothing tests how far the two crystals would react in time, or whether this interface could be grown. Other faces, endings or oxygen contents can give very different values."], "caution": "Some of these results are doubtful; see the notes after them.", "substrate": {"formula": "CuNbO3", "space_group": "C2/m", "lattice_lengths_A": [9.458, 8.445, 6.685], "face": "(110)", "cells_in_the_ending": 1, "outer_planes_before_relaxing": "O, O at 0.9 Å, CuNbO at 1.4 Å, NbO at 1.7 Å", "on_the_relaxed_bare_face": "each element's outermost atom lies at a depth of 0.0 Å for O, 1.5 Å for Nb and 1.7 Å for Cu", "hse06_gap_eV": 2.24, "r2scan_rvv10_gap_without_spin_orbit_coupling_eV": 1.28, "spin_orbit_coupling_included": true, "bare_ionisation_energy_eV": 7.05, "bare_electron_affinity_eV": 4.8}, "film": {"formula": "Ca2Si", "space_group": "Pnma", "lattice_lengths_A": [7.59, 4.809, 8.998], "face": "(100)", "cells_in_the_ending": 1, "outer_planes_before_relaxing": "Ca, Ca at 1.0 Å, Si₂ at 1.8 Å, Ca at 2.5 Å (the cut goes through a plane of Ca₂, and leaves it partly filled, with Ca)", "on_the_relaxed_bare_face": "each element's outermost atom lies at a depth of 0.0 Å for Ca and 1.1 Å for Si", "note": "The lattice lengths are the unstrained crystal's, and the bare levels the strained film's.", "hse06_gap_eV": 0.68, "r2scan_rvv10_gap_without_spin_orbit_coupling_eV": 0.5, "spin_orbit_coupling_included": false, "bare_ionisation_energy_eV": 2.33, "bare_electron_affinity_eV": 1.66}, "fit": "2 cells of Ca₂Si(100) on 2 of CuNbO₃(110), with [001] along [1-12], in 84.7 Å² and 232 atoms; the film is strained by +2.3% and −4.3% in the plane and +0.9% along its normal", "values": {"valence_offset_eV": 1.97, "conduction_offset_eV": 0.4, "work_of_separation_J_per_m2": 1.52, "shortest_distance_across_A": 2.22, "interface_dipole_eV": -2.74, "alignment": "staggered (type II), with the lower conduction edge in CuNbO₃ and the higher valence edge in Ca₂Si"}, "standard_errors": {"valence_offset_eV": 0.2, "conduction_offset_eV": 0.2, "interface_dipole_eV": 0.2}, "definitions": {"valence_offset_eV": "The film's valence edge less the substrate's.", "conduction_offset_eV": "The film's conduction edge less the substrate's.", "work_of_separation_J_per_m2": "The energy to part the interface into two relaxed slabs, with the film still strained.", "shortest_distance_across_A": "The shortest distance between an atom of the substrate and one of the film.", "interface_dipole_eV": "How far joining raises the film's levels against the substrate's, from where a common vacuum level puts them.", "standard_errors": "Rough allowances for tied endings, a field in a slab, charge in r²SCAN's bands or a semimetal's gap on the k-mesh. They aren't statistical, and leave out the method's own error."}, "search": ["the learned potential PET-MAD, with D3's dispersion, relaxed 32 placings of 2 pairs of endings, and has a work of separation of 1.75 J/m² for this one", "CuNbO₃ ends, before relaxing and in one cell of its face, in O, O at 0.9 Å, CuNbO at 1.4 Å, NbO at 1.7 Å", "Ca₂Si ends, before relaxing and in one cell of its face, in Ca, Ca at 1.0 Å, Si₂ at 1.8 Å, Ca at 2.5 Å (the cut goes through a plane of Ca₂, and leaves it partly filled, with Ca)"], "other_endings": [], "bonding": "shortest distance across 2.22 Å (Ca–O, the film's atom first); contacts within 1.17 times their covalent radii and 0.7 Å of both atoms' shortest: Ca–O 11.8 per nm² at 2.22–2.77 Å, Si–Nb 1.2 per nm² at 2.48 Å, Ca–Cu 2.4 per nm² at 2.91–2.93 Å", "structure": {"cell_A": [[-6.162, 6.682, 0.0], [-6.518, -6.682, 0.0], [0.0, 0.0, 61.44]], "symbols": "O O O Nb Cu O Nb Cu O O O O Cu Nb O Cu Nb O O O O O O Nb Cu O Nb Cu O O O O Cu Nb O Cu Nb O O O O O O Nb Cu O Nb Cu O O O O Cu Nb O Cu Nb O O O O O O Nb Cu O Nb Cu O O O O Cu Nb O Cu Nb O O O O O O Nb Cu O Nb Cu O O O O Cu Nb O Cu Nb O O O O O O Nb Cu O Nb Cu O O O O Cu Nb O Cu Nb O O O O O O Nb Cu O Nb Cu O O O O Cu Nb O Cu Nb O O O O O O Nb Cu O Nb Cu O O O O Cu Nb O Cu Nb O O O Ca Ca Si Si Ca Ca Ca Ca Si Si Ca Ca Ca Ca Si Si Ca Ca Ca Ca Si Si Ca Ca Ca Ca Si Si Ca Ca Ca Ca Si Si Ca Ca Ca Ca Si Si Ca Ca Ca Ca Si Si Ca Ca Ca Ca Si Si Ca Ca Ca Ca Si Si Ca Ca Ca Ca Si Si Ca Ca Ca Ca Si Si Ca Ca", "substrate_atoms": 160, "positions_from_the_learned_potential_A": [[-7.83, -4.57, 6.91], [-10.99, -0.48, 7.98], [-8.52, -2.02, 8.16], [-10.46, -2.08, 8.62], [-3.84, 1.01, 8.58], [-5.52, 3.58, 8.27], [-7.53, -3.85, 8.42], [-7.75, -0.45, 8.89], [-3.04, 2.57, 9.13], [-7.1, -5.54, 9.47], [-10.34, -1.95, 10.5], [-7.7, -3.38, 10.74], [-9.42, -0.43, 11.05], [-3.09, 2.83, 11.22], [-4.87, 2.17, 11.18], [-6.98, -1.8, 11.3], [-6.76, -5.3, 11.46], [-2.33, 1.13, 11.68], [-5.99, 6.37, 11.88], [-9.54, -2.97, 12.86], [-6.89, -4.46, 13.25], [-10.09, -0.4, 14.13], [-7.59, -1.91, 14.52], [-9.62, -2.07, 14.59], [-2.96, 1.07, 14.8], [-4.84, 3.76, 14.89], [-6.72, -3.67, 14.93], [-6.89, -0.32, 15.22], [-8.77, -4.03, 15.4], [-6.09, 1.26, 15.79], [-9.45, -1.86, 16.62], [-6.95, -3.25, 17.01], [-8.65, -0.28, 17.19], [-9.0, -3.61, 17.47], [-4.18, 2.32, 17.52], [-6.06, 5.01, 17.6], [-5.92, 1.47, 17.81], [-1.61, 1.31, 17.88], [-11.79, -0.2, 18.27], [-8.83, -2.82, 19.15], [-6.0, 2.37, 19.55], [-9.38, -0.25, 20.43], [-6.87, -1.76, 20.82], [-8.9, -1.92, 20.89], [-2.25, 1.22, 21.1], [-4.12, 3.91, 21.18], [-5.83, 3.16, 21.23], [-12.52, -0.17, 21.52], [-8.06, -3.88, 21.69], [-5.37, 1.41, 22.09], [-8.74, -1.71, 22.91], [-6.05, 3.58, 23.31], [-7.93, -0.13, 23.48], [-8.28, -3.46, 23.77], [-3.47, 2.47, 23.81], [-5.34, 5.16, 23.9], [-5.21, 1.62, 24.11], [-7.42, -5.23, 24.18], [-11.07, -0.05, 24.57], [-8.11, -2.67, 25.45], [-5.28, 2.52, 25.85], [-8.6, -0.08, 26.73], [-6.01, 5.13, 27.09], [-8.11, -1.76, 27.14], [-1.59, 1.32, 27.45], [-9.88, -2.62, 27.44], [-5.11, 3.47, 27.43], [-11.8, -0.02, 27.85], [-7.35, -3.78, 28.02], [-4.47, 1.48, 28.12], [-8.1, -1.58, 29.27], [-5.17, 3.62, 29.54], [-0.94, 0.07, 29.7], [-7.65, -3.39, 30.05], [-2.88, 2.47, 30.51], [-11.05, -1.34, 29.95], [-4.54, 1.59, 29.99], [-6.83, -5.16, 30.71], [-4.13, 0.02, 30.94], [-7.54, -2.62, 31.71], [-7.65, 2.11, 6.91], [-4.65, -0.48, 7.98], [-2.18, -2.02, 8.16], [-4.12, -2.08, 8.62], [-10.18, 1.01, 8.58], [-5.7, -3.11, 8.27], [-7.35, 2.84, 8.42], [-1.41, -0.45, 8.89], [-9.38, 2.57, 9.13], [-6.93, 1.14, 9.47], [-4.0, -1.95, 10.5], [-7.52, 3.3, 10.74], [-3.08, -0.43, 11.05], [-9.43, 2.83, 11.22], [-5.05, -4.51, 11.18], [-6.8, 4.88, 11.3], [-6.58, 1.38, 11.46], [-8.67, 1.13, 11.68], [-6.17, -0.31, 11.88], [-3.2, -2.97, 12.86], [-6.71, 2.22, 13.25], [-3.75, -0.4, 14.13], [-7.41, 4.78, 14.52], [-3.28, -2.07, 14.59], [-9.3, 1.07, 14.8], [-5.02, -2.92, 14.89], [-6.54, 3.01, 14.93], [-0.55, -0.32, 15.22], [-8.6, 2.65, 15.4], [-6.26, -5.43, 15.79], [-3.11, -1.86, 16.62], [-6.77, 3.43, 17.01], [-2.31, -0.28, 17.19], [-8.82, 3.07, 17.47], [-4.36, -4.36, 17.52], [-6.24, -1.67, 17.6], [-6.1, -5.21, 17.81], [-7.95, 1.31, 17.88], [-5.45, -0.2, 18.27], [-8.65, 3.86, 19.15], [-6.18, -4.31, 19.55], [-3.04, -0.25, 20.43], [-6.69, 4.93, 20.82], [-2.56, -1.92, 20.89], [-8.59, 1.22, 21.1], [-4.3, -2.77, 21.18], [-6.01, -3.52, 21.23], [-6.18, -0.17, 21.52], [-7.88, 2.8, 21.69], [-5.55, -5.28, 22.09], [-2.4, -1.71, 22.91], [-6.23, -3.1, 23.31], [-1.59, -0.13, 23.48], [-8.1, 3.22, 23.77], [-9.81, 2.47, 23.81], [-5.52, -1.52, 23.9], [-5.39, -5.06, 24.11], [-7.24, 1.46, 24.18], [-4.73, -0.05, 24.57], [-7.93, 4.01, 25.45], [-5.46, -4.16, 25.85], [-2.38, -0.17, 26.85], [-6.13, -1.7, 27.21], [-1.95, -1.89, 27.2], [-7.84, 1.41, 27.4], [-3.63, -2.71, 27.59], [-5.3, -3.63, 27.6], [-5.3, -0.11, 27.6], [-7.14, 2.97, 28.04], [-11.0, 1.49, 28.53], [-1.67, -1.58, 29.26], [-5.55, -3.06, 29.81], [-7.1, 0.04, 29.47], [-7.36, 3.42, 30.16], [-9.07, 2.73, 30.59], [-4.9, -1.32, 29.9], [-4.73, -4.63, 30.94], [-6.46, 1.58, 30.41], [-10.55, 0.14, 30.99], [-6.77, 4.16, 31.72], [-8.19, -1.27, 54.53], [-5.67, -3.93, 54.09], [-8.63, -4.21, 53.4], [-10.11, 0.66, 53.02], [-10.65, -2.09, 52.34], [-6.77, -6.15, 51.46], [-7.37, -2.17, 51.09], [-9.78, 0.49, 50.03], [-10.25, -2.36, 49.35], [-5.54, -4.03, 49.29], [-8.32, -4.51, 48.58], [-12.07, -0.5, 47.57], [-8.22, -1.17, 47.25], [-5.81, -3.84, 46.23], [-8.59, -4.33, 45.52], [-10.04, 0.68, 45.47], [-10.52, -2.17, 44.75], [-6.77, -6.18, 43.74], [-7.36, -2.17, 43.42], [-9.77, 0.5, 42.4], [-10.25, -2.36, 41.69], [-5.54, -4.03, 41.63], [-8.32, -4.51, 40.92], [-12.07, -0.5, 39.91], [-8.22, -1.17, 39.59], [-5.81, -3.84, 38.57], [-8.59, -4.33, 37.86], [-10.07, 0.68, 37.87], [-10.58, -2.22, 37.04], [-6.76, -6.38, 36.12], [-7.32, -2.21, 35.58], [-9.67, 0.53, 34.87], [-10.27, -2.28, 34.13], [-5.18, -4.17, 33.38], [-8.54, -4.48, 32.8], [-5.83, 6.2, 32.45], [-4.93, 2.07, 54.53], [-2.41, -0.59, 54.09], [-5.37, -0.87, 53.4], [-6.85, 4.0, 53.02], [-7.39, 1.25, 52.34], [-3.51, -2.81, 51.46], [-4.11, 1.17, 51.09], [-6.53, 3.84, 50.03], [-6.99, 0.99, 49.35], [-2.28, -0.69, 49.29], [-5.06, -1.17, 48.58], [-8.81, 2.84, 47.57], [-4.96, 2.17, 47.25], [-2.55, -0.5, 46.23], [-5.33, -0.99, 45.52], [-6.78, 4.02, 45.47], [-7.26, 1.17, 44.75], [-3.51, -2.84, 43.74], [-4.1, 1.17, 43.42], [-6.51, 3.84, 42.4], [-6.99, 0.99, 41.69], [-2.28, -0.69, 41.63], [-5.06, -1.17, 40.92], [-8.81, 2.84, 39.91], [-4.96, 2.17, 39.59], [-2.55, -0.5, 38.57], [-5.33, -0.99, 37.86], [-6.8, 4.01, 37.94], [-7.23, 1.18, 37.14], [-3.35, -2.66, 36.01], [-4.08, 1.16, 35.68], [-6.59, 3.36, 33.84], [-6.83, 0.48, 34.28], [-2.18, -0.56, 34.23], [-4.71, -1.14, 32.84], [-8.61, -0.7, 31.98]], "relaxed_positions_A": [[-7.83, -4.57, 6.91], [-10.99, -0.48, 7.98], [-8.52, -2.02, 8.16], [-10.46, -2.08, 8.62], [-3.84, 1.01, 8.58], [-5.52, 3.58, 8.27], [-7.53, -3.85, 8.42], [-7.75, -0.45, 8.89], [-3.04, 2.57, 9.13], [-7.1, -5.54, 9.47], [-10.34, -1.95, 10.5], [-7.7, -3.38, 10.74], [-9.42, -0.43, 11.05], [-3.09, 2.83, 11.22], [-4.87, 2.17, 11.18], [-6.98, -1.8, 11.3], [-6.76, -5.3, 11.46], [-2.33, 1.13, 11.68], [-5.99, 6.37, 11.88], [-9.54, -2.97, 12.86], [-6.89, -4.46, 13.25], [-10.09, -0.4, 14.13], [-7.59, -1.91, 14.52], [-9.62, -2.07, 14.59], [-2.96, 1.07, 14.8], [-4.84, 3.76, 14.89], [-6.72, -3.67, 14.93], [-6.89, -0.32, 15.22], [-8.77, -4.03, 15.4], [-6.09, 1.26, 15.79], [-9.45, -1.86, 16.62], [-6.95, -3.25, 17.01], [-8.65, -0.28, 17.19], [-9.0, -3.61, 17.47], [-4.18, 2.32, 17.52], [-6.06, 5.01, 17.6], [-5.92, 1.47, 17.81], [-1.61, 1.31, 17.88], [-11.79, -0.2, 18.27], [-8.83, -2.82, 19.15], [-6.0, 2.37, 19.55], [-9.38, -0.25, 20.43], [-6.87, -1.76, 20.82], [-8.9, -1.92, 20.89], [-2.25, 1.22, 21.1], [-4.12, 3.91, 21.18], [-5.83, 3.16, 21.23], [-12.52, -0.17, 21.52], [-8.06, -3.88, 21.69], [-5.37, 1.41, 22.09], [-8.74, -1.71, 22.91], [-6.05, 3.58, 23.31], [-7.93, -0.13, 23.48], [-8.28, -3.46, 23.77], [-3.47, 2.47, 23.81], [-5.34, 5.16, 23.9], [-5.21, 1.62, 24.11], [-7.42, -5.23, 24.18], [-11.07, -0.05, 24.57], [-8.11, -2.67, 25.45], [-5.28, 2.52, 25.85], [-8.57, -0.08, 26.73], [-6.0, 5.13, 27.07], [-8.12, -1.77, 27.16], [-1.58, 1.34, 27.42], [-9.89, -2.61, 27.46], [-5.12, 3.47, 27.44], [-11.79, -0.03, 27.82], [-7.37, -3.77, 27.99], [-4.48, 1.49, 28.15], [-8.07, -1.57, 29.27], [-5.17, 3.64, 29.55], [-0.9, 0.07, 29.72], [-7.62, -3.38, 30.07], [-2.85, 2.46, 30.46], [-11.03, -1.35, 29.99], [-4.54, 1.62, 30.02], [-6.81, -5.15, 30.71], [-4.15, 0.04, 30.95], [-7.54, -2.64, 31.73], [-7.65, 2.11, 6.91], [-4.65, -0.48, 7.98], [-2.18, -2.02, 8.16], [-4.12, -2.08, 8.62], [-10.18, 1.01, 8.58], [-5.7, -3.11, 8.27], [-7.35, 2.84, 8.42], [-1.41, -0.45, 8.89], [-9.38, 2.57, 9.13], [-6.93, 1.14, 9.47], [-4.0, -1.95, 10.5], [-7.52, 3.3, 10.74], [-3.08, -0.43, 11.05], [-9.43, 2.83, 11.22], [-5.05, -4.51, 11.18], [-6.8, 4.88, 11.3], [-6.58, 1.38, 11.46], [-8.67, 1.13, 11.68], [-6.17, -0.31, 11.88], [-3.2, -2.97, 12.86], [-6.71, 2.22, 13.25], [-3.75, -0.4, 14.13], [-7.41, 4.78, 14.52], [-3.28, -2.07, 14.59], [-9.3, 1.07, 14.8], [-5.02, -2.92, 14.89], [-6.54, 3.01, 14.93], [-0.55, -0.32, 15.22], [-8.6, 2.65, 15.4], [-6.26, -5.43, 15.79], [-3.11, -1.86, 16.62], [-6.77, 3.43, 17.01], [-2.31, -0.28, 17.19], [-8.82, 3.07, 17.47], [-4.36, -4.36, 17.52], [-6.24, -1.67, 17.6], [-6.1, -5.21, 17.81], [-7.95, 1.31, 17.88], [-5.45, -0.2, 18.27], [-8.65, 3.86, 19.15], [-6.18, -4.31, 19.55], [-3.04, -0.25, 20.43], [-6.69, 4.93, 20.82], [-2.56, -1.92, 20.89], [-8.59, 1.22, 21.1], [-4.3, -2.77, 21.18], [-6.01, -3.52, 21.23], [-6.18, -0.17, 21.52], [-7.88, 2.8, 21.69], [-5.55, -5.28, 22.09], [-2.4, -1.71, 22.91], [-6.23, -3.1, 23.31], [-1.59, -0.13, 23.48], [-8.1, 3.22, 23.77], [-9.81, 2.47, 23.81], [-5.52, -1.52, 23.9], [-5.39, -5.06, 24.11], [-7.24, 1.46, 24.18], [-4.73, -0.05, 24.57], [-7.93, 4.01, 25.45], [-5.46, -4.16, 25.85], [-2.36, -0.16, 26.84], [-6.13, -1.68, 27.23], [-1.95, -1.88, 27.21], [-7.84, 1.41, 27.4], [-3.63, -2.69, 27.57], [-5.3, -3.61, 27.61], [-5.3, -0.1, 27.65], [-7.14, 2.98, 28.03], [-10.99, 1.48, 28.47], [-1.66, -1.57, 29.26], [-5.54, -3.07, 29.79], [-7.12, 0.04, 29.53], [-7.37, 3.43, 30.18], [-9.07, 2.74, 30.57], [-4.9, -1.33, 29.94], [-4.72, -4.65, 30.97], [-6.48, 1.59, 30.39], [-10.53, 0.12, 31.01], [-6.79, 4.15, 31.74], [-8.21, -1.24, 54.54], [-5.69, -3.89, 54.1], [-8.65, -4.17, 53.41], [-10.13, 0.69, 53.03], [-10.67, -2.05, 52.35], [-6.79, -6.12, 51.47], [-7.39, -2.13, 51.1], [-9.8, 0.53, 50.04], [-10.27, -2.32, 49.36], [-5.56, -3.99, 49.3], [-8.34, -4.47, 48.59], [-12.09, -0.46, 47.58], [-8.24, -1.13, 47.26], [-5.83, -3.81, 46.24], [-8.61, -4.3, 45.53], [-10.06, 0.72, 45.48], [-10.54, -2.13, 44.76], [-6.79, -6.15, 43.74], [-7.38, -2.14, 43.43], [-9.79, 0.54, 42.41], [-10.27, -2.32, 41.7], [-5.56, -3.99, 41.64], [-8.34, -4.47, 40.93], [-12.09, -0.46, 39.92], [-8.24, -1.13, 39.6], [-5.83, -3.81, 38.58], [-8.61, -4.3, 37.87], [-10.1, 0.72, 37.82], [-10.57, -2.2, 37.03], [-6.75, -6.36, 36.2], [-7.32, -2.22, 35.58], [-9.66, 0.53, 34.87], [-10.25, -2.31, 34.09], [-5.13, -4.15, 33.37], [-8.53, -4.5, 32.79], [-5.79, 6.18, 32.47], [-4.95, 2.1, 54.54], [-2.43, -0.55, 54.1], [-5.39, -0.83, 53.41], [-6.87, 4.03, 53.03], [-7.41, 1.29, 52.35], [-3.53, -2.78, 51.47], [-4.13, 1.21, 51.1], [-6.55, 3.87, 50.04], [-7.01, 1.02, 49.36], [-2.3, -0.65, 49.3], [-5.08, -1.13, 48.59], [-8.83, 2.88, 47.58], [-4.98, 2.21, 47.26], [-2.57, -0.47, 46.24], [-5.35, -0.95, 45.53], [-6.8, 4.06, 45.48], [-7.28, 1.21, 44.76], [-3.53, -2.8, 43.74], [-4.12, 1.21, 43.43], [-6.53, 3.88, 42.41], [-7.01, 1.02, 41.7], [-2.3, -0.65, 41.64], [-5.08, -1.13, 40.93], [-8.83, 2.88, 39.92], [-4.98, 2.21, 39.6], [-2.57, -0.47, 38.58], [-5.35, -0.95, 37.87], [-6.84, 4.06, 37.89], [-7.23, 1.21, 37.13], [-3.37, -2.64, 36.09], [-4.06, 1.22, 35.66], [-6.63, 3.4, 33.9], [-6.78, 0.48, 34.26], [-2.14, -0.57, 34.25], [-4.65, -1.13, 32.86], [-8.59, -0.7, 32.04]], "largest_force_eV_per_A": 0.069}, "notes_on_the_results": {"warnings": ["Ca₂Si's bare levels, and so the dipole, are those of its partly filled plane, and may be far from a real surface's. So may the line-up, where the crystals hardly bond.", "In r²SCAN's narrower gaps the two crystals' bands overlap, so charge that passes between them may make the offsets too small.", "The joined cell has rearranged, moving an atom of Ca in Ca₂Si by 3.6 Å, and another search could end elsewhere."]}, "run_times": ["structure search with the learned potential PET-MAD and D3 (232 atoms): 891 s on 16 vCPUs (AMD EPYC).", "r²SCAN+rVV10 potentials and edges of a bulk crystal in our DFT code, 2 runs (12 to 20 atoms): 7 to 20 s each on 16 vCPUs (AMD EPYC, Intel Xeon).", "HSE06 band edges of a bulk crystal in our DFT code (20 atoms): 8 s on 60 vCPUs (AMD EPYC).", "HSE06 band edges of a bulk crystal in our DFT code (12 atoms): 19 s on 16 vCPUs (Intel Xeon).", "r²SCAN+rVV10 relaxation of a slab in our DFT code, 3 runs (72 to 232 atoms): 129 to 1,455 s each on 16 vCPUs (Intel Xeon).", "r²SCAN+rVV10 single point of a slab in our DFT code, 3 runs (72 to 232 atoms): 49 to 1,218 s each on 16 vCPUs (Intel Xeon)."]}